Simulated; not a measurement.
{"series": "Cu clusters on Cu(100)", "what_changes": "the number of atoms", "about": "These values are gathered from the members' own records, and the series may have further members that aren't given here. A pair of members is compared in the methods that have both. The methods disagree on it if two put it in opposite orders, each by more than any stated margin, and it's otherwise too close to tell if one is within that margin. Signs are counted likewise. A percentage is null where the mean size is within the margin. Agreement between methods doesn't show that they're right.", "quantities": [{"quantity": "binding of the last atom, against a lone adatom, in eV", "methods_and_checks": ["Slab DFT in our DFT code, on the lowest flat and heaped clusters that a search with learned potentials and DFT found. Each semilocal method relaxed those, and any hybrid's or VASP's values are single points. A positive binding is a gain. One that breaks or much stretches a bond of the slab counts as reacted, and is used only where no other was found, or where most clusters react. A cluster is heaped if an atom sits on top of others, or stands over 1.2 Å above one and clearly further from the slab, so an upright one counts. Any other is called flat, and can be tilted, puckered or even three-dimensional. Either may be a saddle. This method missed our own marks against measurements. In r²SCAN+rVV10, dimers' binding on metals had a median error of 47% (0.09 eV; always guessing the measured median gives 34%), too strong in 6 of 14, with the right sign in 10 of 11 changes over 0.1 eV. Lone atoms' binding, nearly all on metals, had a median error of 26% (0.53 eV; always guessing the measured median gives 15%), too strong in 21 of 26, with the right sign in 48 of 62 changes over 0.1 eV. Whether the flat cluster of six is the lower gave the observed wetting in 50 of 59 pairs, and wrongly said 'wets' in 9 and 'does not wet' in 0, while guessing that metals alone are wetted gets 50. No nitride, silica or passivated face was among these. The search can miss a form's lowest cluster, and the slab, its mesh or a sheet's cell can be too small. A search of twice the effort from another seed, on 25 random pairs whose surface mostly stays intact, ended over 0.1 eV lower for 8 of 129 structures and as much higher for 1 (by at most 1.2 eV, or 11% of that one's binding against free atoms). It found 6 forms that the first hadn't, and missed 3. With a denser mesh (and a metal one layer thicker) or a wider sheet, the binding per atom of 12 clusters of four against free atoms moved by at most 0.09 eV (2%). Heaped less flat moved by at most 0.11 eV (10% of its mean size), but for one case whose new search missed the lowest heap, by 2.0 eV."], "members": [{"member": "2 atoms", "r²SCAN+rVV10": 0.37, "RPBE": 0.29, "PBEsol": 0.37}, {"member": "3 atoms", "r²SCAN+rVV10": 0.44, "RPBE": 0.35, "PBEsol": 0.44}, {"member": "4 atoms", "note": "Its own record lists doubts.", "r²SCAN+rVV10": 0.54, "RPBE": 0.4, "PBEsol": 0.55}, {"member": "5 atoms", "note": "Its own record lists doubts.", "r²SCAN+rVV10": 0.39, "RPBE": 0.3, "PBEsol": 0.38}, {"member": "6 atoms", "note": "Its own record lists doubts.", "r²SCAN+rVV10": 0.59, "RPBE": 0.46, "PBEsol": 0.6}], "agreement": {"margin": 0.05, "all methods": {"on_each_member's_sign": {"agree": 5, "disagree": 0}, "on_each_pair's_order": {"agree": 6, "disagree": 0, "too_close_to_tell": 4}}, "RPBE against r²SCAN+rVV10": {"on_each_member's_sign": {"agree": 5, "disagree": 0}, "on_each_pair's_order": {"agree": 6, "disagree": 0, "too_close_to_tell": 4}, "mean_difference": -0.106, "mean_absolute_difference_as_percent_of_the_mean_size": 22.7, "mean_absolute_difference_in_changes_between_members_as_percent_of_their_mean_size": 27.1}, "PBEsol against r²SCAN+rVV10": {"on_each_member's_sign": {"agree": 5, "disagree": 0}, "on_each_pair's_order": {"agree": 7, "disagree": 0, "too_close_to_tell": 3}, "mean_difference": 0.002, "mean_absolute_difference_as_percent_of_the_mean_size": 1.3, "mean_absolute_difference_in_changes_between_members_as_percent_of_their_mean_size": 8.5}}}, {"quantity": "energy per atom over the bulk metal, in eV", "methods_and_checks": ["Slab DFT in our DFT code, on the lowest flat and heaped clusters that a search with learned potentials and DFT found. Each semilocal method relaxed those, and any hybrid's or VASP's values are single points. A positive binding is a gain. One that breaks or much stretches a bond of the slab counts as reacted, and is used only where no other was found, or where most clusters react. A cluster is heaped if an atom sits on top of others, or stands over 1.2 Å above one and clearly further from the slab, so an upright one counts. Any other is called flat, and can be tilted, puckered or even three-dimensional. Either may be a saddle. This method missed our own marks against measurements. In r²SCAN+rVV10, dimers' binding on metals had a median error of 47% (0.09 eV; always guessing the measured median gives 34%), too strong in 6 of 14, with the right sign in 10 of 11 changes over 0.1 eV. Lone atoms' binding, nearly all on metals, had a median error of 26% (0.53 eV; always guessing the measured median gives 15%), too strong in 21 of 26, with the right sign in 48 of 62 changes over 0.1 eV. Whether the flat cluster of six is the lower gave the observed wetting in 50 of 59 pairs, and wrongly said 'wets' in 9 and 'does not wet' in 0, while guessing that metals alone are wetted gets 50. No nitride, silica or passivated face was among these. The search can miss a form's lowest cluster, and the slab, its mesh or a sheet's cell can be too small. A search of twice the effort from another seed, on 25 random pairs whose surface mostly stays intact, ended over 0.1 eV lower for 8 of 129 structures and as much higher for 1 (by at most 1.2 eV, or 11% of that one's binding against free atoms). It found 6 forms that the first hadn't, and missed 3. With a denser mesh (and a metal one layer thicker) or a wider sheet, the binding per atom of 12 clusters of four against free atoms moved by at most 0.09 eV (2%). Heaped less flat moved by at most 0.11 eV (10% of its mean size), but for one case whose new search missed the lowest heap, by 2.0 eV."], "members": [{"member": "2 atoms", "r²SCAN+rVV10": 0.54, "RPBE": 0.4, "PBEsol": 0.53}, {"member": "3 atoms", "r²SCAN+rVV10": 0.46, "RPBE": 0.33, "PBEsol": 0.44}, {"member": "4 atoms", "note": "Its own record lists doubts.", "r²SCAN+rVV10": 0.39, "RPBE": 0.29, "PBEsol": 0.37}, {"member": "5 atoms", "note": "Its own record lists doubts.", "r²SCAN+rVV10": 0.38, "RPBE": 0.28, "PBEsol": 0.37}, {"member": "6 atoms", "note": "Its own record lists doubts.", "r²SCAN+rVV10": 0.34, "RPBE": 0.25, "PBEsol": 0.32}], "agreement": {"margin": 0.04, "all methods": {"on_each_member's_sign": {"agree": 5, "disagree": 0}, "on_each_pair's_order": {"agree": 6, "disagree": 0, "too_close_to_tell": 4}}, "RPBE against r²SCAN+rVV10": {"on_each_member's_sign": {"agree": 5, "disagree": 0}, "on_each_pair's_order": {"agree": 6, "disagree": 0, "too_close_to_tell": 4}, "mean_difference": -0.112, "mean_absolute_difference_as_percent_of_the_mean_size": 26.5, "mean_absolute_difference_in_changes_between_members_as_percent_of_their_mean_size": 27.1}, "PBEsol against r²SCAN+rVV10": {"on_each_member's_sign": {"agree": 5, "disagree": 0}, "on_each_pair's_order": {"agree": 8, "disagree": 0, "too_close_to_tell": 2}, "mean_difference": -0.016, "mean_absolute_difference_as_percent_of_the_mean_size": 3.8, "mean_absolute_difference_in_changes_between_members_as_percent_of_their_mean_size": 6.3}}}, {"quantity": "heaped less flat, for the whole cluster (positive if flat is lower), in eV", "methods_and_checks": ["Slab DFT in our DFT code, on the lowest flat and heaped clusters that a search with learned potentials and DFT found. Each semilocal method relaxed those, and any hybrid's or VASP's values are single points. A positive binding is a gain. One that breaks or much stretches a bond of the slab counts as reacted, and is used only where no other was found, or where most clusters react. A cluster is heaped if an atom sits on top of others, or stands over 1.2 Å above one and clearly further from the slab, so an upright one counts. Any other is called flat, and can be tilted, puckered or even three-dimensional. Either may be a saddle. This method missed our own marks against measurements. In r²SCAN+rVV10, dimers' binding on metals had a median error of 47% (0.09 eV; always guessing the measured median gives 34%), too strong in 6 of 14, with the right sign in 10 of 11 changes over 0.1 eV. Lone atoms' binding, nearly all on metals, had a median error of 26% (0.53 eV; always guessing the measured median gives 15%), too strong in 21 of 26, with the right sign in 48 of 62 changes over 0.1 eV. Whether the flat cluster of six is the lower gave the observed wetting in 50 of 59 pairs, and wrongly said 'wets' in 9 and 'does not wet' in 0, while guessing that metals alone are wetted gets 50. No nitride, silica or passivated face was among these. The search can miss a form's lowest cluster, and the slab, its mesh or a sheet's cell can be too small. A search of twice the effort from another seed, on 25 random pairs whose surface mostly stays intact, ended over 0.1 eV lower for 8 of 129 structures and as much higher for 1 (by at most 1.2 eV, or 11% of that one's binding against free atoms). It found 6 forms that the first hadn't, and missed 3. With a denser mesh (and a metal one layer thicker) or a wider sheet, the binding per atom of 12 clusters of four against free atoms moved by at most 0.09 eV (2%). Heaped less flat moved by at most 0.11 eV (10% of its mean size), but for one case whose new search missed the lowest heap, by 2.0 eV."], "members": [{"member": "5 atoms", "note": "Its own record lists doubts.", "r²SCAN+rVV10": 0.59, "RPBE": 0.4, "PBEsol": 0.54}, {"member": "6 atoms", "note": "Its own record lists doubts.", "r²SCAN+rVV10": 0.76, "RPBE": 0.54, "PBEsol": 0.73}], "agreement": {"margin": 0.05, "all methods": {"on_each_member's_sign": {"agree": 2, "disagree": 0}, "on_each_pair's_order": {"agree": 1, "disagree": 0}}, "RPBE against r²SCAN+rVV10": {"on_each_member's_sign": {"agree": 2, "disagree": 0}, "on_each_pair's_order": {"agree": 1, "disagree": 0}, "mean_difference": -0.205, "mean_absolute_difference_as_percent_of_the_mean_size": 30.4, "mean_absolute_difference_in_changes_between_members_as_percent_of_their_mean_size": 17.6}, "PBEsol against r²SCAN+rVV10": {"on_each_member's_sign": {"agree": 2, "disagree": 0}, "on_each_pair's_order": {"agree": 1, "disagree": 0}, "mean_difference": -0.04, "mean_absolute_difference_as_percent_of_the_mean_size": 5.9, "mean_absolute_difference_in_changes_between_members_as_percent_of_their_mean_size": 11.8}}}]}